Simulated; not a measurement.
{"material": "Ccce AuSn₄(001) on P-3m1 Sm₂O₂S(0001)", "family": "metals on semiconductors and insulators", "design": {"substrate": "Sm2O2S", "film": "AuSn4", "fit": 1}, "method": "One abrupt interface between two stoichiometric slabs in vacuum, at 0 K, with the film strained to the substrate. Indices are on the axes of each space group's standard setting. Each crystal was relaxed beforehand in r²SCAN+rVV10 in VASP. The learned potential PET-MAD ranked its faces and endings, and with D3 chose the arrangement, and but for magnetic metals and some other magnets set the film's thinning and inner displacements and each slab's far face, which DFT holds as they are. r²SCAN+rVV10 in our DFT code (PAW, 480 eV, dipole correction) relaxed up to 6 Å on each side of the interface, and the same atoms of each slab alone, for up to three pairs of endings. The values are those of the pair with the highest work of separation less the cost of its two cuts, which is the potential's less what the bare slabs gain in DFT. Band edges are those of the unstrained bulk crystals in HSE06, plus any spin–orbit shift from r²SCAN in VASP, lined up by the atoms' potentials in each slab's middle, and followed to the interface along any field there.", "check_against_measurements": {"summary": "The barriers were compared with published measurements on 249 pairs, whatever face was measured and with a pair's two barriers related by its measured gap, and were 0.45 eV off for electrons and 0.53 for holes (root mean square), with the largest misses on wide gaps. Their differences between two substrates under one metal beat predicting none, though for electrons only narrowly without the gaps of over 5 eV, but those between two metals on one substrate didn't: they were 0.44 eV off against 0.38, though 70% of those measured at 0.2 eV or more had the right sign. The works were compared with those of 62 pairs, mostly from liquid drops on ceramics or glass and then raised by 28% (the median by which the solid metals' calculated surface energies exceed their liquids' measured surface tensions), and were 0.76 J/m² too high on average, most of all on nitrides, SiC and diamond, and their differences were worse than predicting none (1.04 against 0.54 J/m²). The dipole is unchecked. Where two metals' barriers were calculated to differ by 0.65 eV or more, the measured difference was typically a third of that, so a ranking of metals is the calculation's, and may not hold in real contacts. The 25 electron barriers that were calculated at 0.6 eV or less, with 1.5 eV or more for holes, were 0.5 eV too low on average. About a fifth of the library was added after this comparison: most of its magnets, ordered alloys and semimetals, every crystal of over 24 atoms, and those with Pr, Nd or a noble gas. Eleven electron barriers with those metals, seven of them Cr's, were then 0.77 eV off, or 0.43 without Cr on BN, which was 2.2 eV too low. Three more were stopped unfinished.", "properties": {"electron barrier": {"bar": "missed, with an error in a change of substrate of 0.63 eV, against a bar of 0.40 and 1.31 for predicting no change", "least_change_taken_as_resolved": "0.65 eV"}, "hole barrier": {"bar": "missed, with an error in a change of substrate of 0.80 eV, against a bar of 0.40 and 1.71 for predicting no change", "least_change_taken_as_resolved": "0.8 eV"}}, "failed": {"a barrier's change between two metals on one substrate": "an error of 0.44 eV, against a bar of 0.40 and 0.38 for predicting no change", "work of separation": "an error in a change of 1.04 J/m², against a bar of 0.45 and 0.54 for predicting no change"}}, "known_limit": "Against measurements of liquid metals on crystals with a gap, this method's works of separation did worse than predicting no change. They are those of ideal, clean faces, and can be many times the measured ones, above all on diamond, SiC and nitrides. Where our DFT code holds a lanthanide's 4f shell in the core, it uses pslibrary's PAW files with an added f projector. That projector was set by agreement with VASP, so a repeat in VASP isn't wholly independent.", "warnings": ["The 4f electrons of Sm are held in the core, as for a trivalent atom, by pslibrary's PAW files with an added f projector that was set by agreement with VASP.", "Nothing tests how far the two crystals would react in time, or whether this interface could be grown. Other faces, endings or oxygen contents can give very different values."], "caution": "Some of these results are doubtful; see the notes after them.", "substrate": {"formula": "Sm2O2S", "space_group": "P-3m1", "lattice_lengths_A": [3.892, 3.892, 6.72], "face": "(0001)", "cells_in_the_ending": 1, "outer_planes_before_relaxing": "O, Sm at 0.6 Å, S at 2.5 Å", "on_the_relaxed_bare_face": "each element's outermost atom lies at a depth of 0.0 Å for O, 0.6 Å for Sm and 2.5 Å for S", "hse06_gap_eV": 3.93, "r2scan_rvv10_gap_without_spin_orbit_coupling_eV": 3.23, "spin_orbit_coupling_included": true, "bare_ionisation_energy_eV": 5.91, "bare_electron_affinity_eV": 1.98}, "film": {"formula": "AuSn4", "space_group": "Ccce", "lattice_lengths_A": [6.533, 11.803, 6.516], "face": "(001)", "cells_in_the_ending": 1, "outer_planes_before_relaxing": "Sn₂, Au at 1.1 Å, Sn₂ at 2.2 Å", "on_the_relaxed_bare_face": "each element's outermost atom lies at a depth of 0.0 Å for Sn and 1.2 Å for Au", "note": "The lattice lengths are the unstrained crystal's, and the bare levels the strained film's.", "bare_work_function_eV": 4.3}, "fit": "1 cell of AuSn₄(001) on 3 of Sm₂O₂S(0001), with [110] along [1-100], in 39.4 Å² and 65 atoms; the film is strained by +3.2% and −1.1% in the plane and −0.8% along its normal", "values": {"electron_barrier_eV": 0.86, "hole_barrier_eV": 3.07, "work_of_separation_J_per_m2": 0.56, "shortest_distance_across_A": 2.28, "interface_dipole_eV": 1.46}, "standard_errors": {}, "definitions": {"electron_barrier_eV": "The substrate's conduction edge less the Fermi level.", "hole_barrier_eV": "The Fermi level less the substrate's valence edge.", "work_of_separation_J_per_m2": "The energy to part the interface into two relaxed slabs, with the film still strained.", "shortest_distance_across_A": "The shortest distance between an atom of the substrate and one of the film.", "interface_dipole_eV": "How far joining raises the film's levels against the substrate's, from where a common vacuum level puts them."}, "search": ["the learned potential PET-MAD, with D3's dispersion, relaxed 32 placings, and has a work of separation of 0.68 J/m² for this one", "Sm₂O₂S ends, before relaxing and in one cell of its face, in O, Sm at 0.6 Å, S at 2.5 Å", "AuSn₄ ends, before relaxing and in one cell of its face, in Sn₂, Au at 1.1 Å, Sn₂ at 2.2 Å", "the potential has no spin, and was given Y in place of Sm"], "other_endings": [], "bonding": "shortest distance across 2.28 Å (Sn–O, the film's atom first); contacts within 1.17 times their covalent radii and 0.7 Å of both atoms' shortest: Sn–O 5.1 per nm² at 2.28–2.29 Å, Au–Sm 2.5 per nm² at 3.62 Å", "structure": {"cell_A": [[0.0, 6.741, 0.0], [-5.838, -3.37, 0.0], [0.0, 0.0, 44.8]], "symbols": "O Sm S Sm O O Sm S Sm O O Sm S Sm O O Sm S Sm O O Sm S Sm O O Sm S Sm O O Sm S Sm O O Sm S Sm O O Sm S Sm O Sn Sn Au Sn Sn Sn Sn Au Sn Sn Sn Sn Au Sn Sn Sn Sn Au Sn Sn", "substrate_atoms": 45, "positions_from_the_learned_potential_A": [[-3.89, 2.25, 6.62], [-1.95, 1.12, 7.18], [-3.89, 0.0, 9.03], [-3.9, 2.25, 10.87], [-1.95, 1.12, 11.41], [-3.89, 2.25, 13.14], [-1.95, 1.12, 13.75], [-3.89, -0.0, 15.63], [-3.89, 2.25, 17.52], [-1.95, 1.12, 18.13], [-3.89, 2.25, 19.86], [-1.95, 1.12, 20.36], [-3.92, 0.0, 22.25], [-3.88, 2.32, 24.0], [-2.0, 1.11, 24.61], [-0.0, 2.25, 6.62], [-3.89, 4.49, 7.18], [-0.0, 0.0, 9.03], [-0.0, 2.25, 10.87], [-3.89, -2.25, 11.41], [-0.0, 2.25, 13.14], [-3.89, -2.25, 13.75], [0.0, 0.0, 15.63], [-0.0, 2.25, 17.52], [-3.89, -2.25, 18.13], [-0.0, 2.25, 19.86], [-3.9, -2.24, 20.36], [-0.02, 0.02, 22.26], [-5.79, -1.15, 24.16], [-3.88, 4.5, 24.57], [-1.95, 5.62, 6.62], [-0.0, 4.49, 7.18], [-1.95, 3.37, 9.03], [-1.95, -1.13, 10.87], [-5.84, 1.12, 11.41], [-1.95, 5.62, 13.14], [-5.84, 1.12, 13.75], [-1.95, 3.37, 15.63], [-1.95, 5.62, 17.52], [-5.84, 1.12, 18.13], [-1.95, 5.62, 19.86], [-5.84, 1.12, 20.36], [-1.91, 3.35, 22.26], [-2.01, 5.57, 23.96], [-5.8, 1.13, 24.59], [-2.66, 3.23, 38.18], [-4.86, -1.2, 38.18], [-3.77, 1.02, 37.0], [-0.69, 4.54, 36.33], [-1.01, 0.88, 36.33], [-3.5, 2.96, 35.03], [-4.05, -0.93, 35.03], [-0.85, 2.7, 34.05], [-5.49, 1.77, 32.99], [-2.06, 0.27, 32.99], [-2.57, 3.46, 31.88], [-4.97, -1.42, 31.88], [-3.77, 1.04, 30.76], [-0.65, 4.59, 29.9], [-1.05, 0.8, 29.89], [-3.57, 2.89, 28.5], [-4.01, -0.84, 28.58], [-0.82, 2.7, 27.74], [-5.81, 1.68, 26.75], [-2.0, 0.51, 26.76]], "relaxed_positions_A": [[-3.89, 2.25, 6.62], [-1.95, 1.12, 7.18], [-3.89, 0.0, 9.03], [-3.9, 2.25, 10.87], [-1.95, 1.12, 11.41], [-3.89, 2.25, 13.14], [-1.95, 1.12, 13.75], [-3.89, 0.0, 15.63], [-3.89, 2.25, 17.52], [-1.95, 1.12, 18.13], [-3.89, 2.25, 19.86], [-1.95, 1.12, 20.46], [-3.92, -0.01, 22.34], [-3.88, 2.31, 24.18], [-2.01, 1.09, 24.77], [-0.0, 2.25, 6.62], [-3.89, 4.49, 7.18], [-0.0, 0.0, 9.03], [-0.0, 2.25, 10.87], [-3.89, -2.25, 11.41], [0.0, 2.25, 13.14], [-3.89, -2.25, 13.75], [0.0, 0.0, 15.63], [0.0, 2.25, 17.52], [-3.89, -2.25, 18.13], [0.0, 2.25, 19.86], [-3.9, -2.24, 20.46], [-0.01, 0.03, 22.35], [-5.82, -1.15, 24.41], [-3.88, 4.49, 24.76], [-1.95, 5.62, 6.62], [-0.0, 4.49, 7.18], [-1.95, 3.37, 9.03], [-1.95, -1.13, 10.87], [-5.84, 1.12, 11.41], [-1.95, 5.62, 13.14], [-5.84, 1.12, 13.75], [-1.95, 3.37, 15.63], [-1.95, 5.62, 17.52], [-5.84, 1.12, 18.13], [-1.95, 5.62, 19.86], [-5.83, 1.12, 20.46], [-1.92, 3.34, 22.35], [-2.0, 5.57, 24.14], [-5.81, 1.15, 24.74], [-2.63, 3.27, 38.38], [-4.83, -1.16, 38.38], [-3.74, 1.06, 37.2], [-0.67, 4.58, 36.53], [-0.98, 0.91, 36.53], [-3.47, 3.0, 35.23], [-4.02, -0.89, 35.23], [-0.83, 2.74, 34.25], [-5.46, 1.81, 33.19], [-2.03, 0.3, 33.19], [-2.54, 3.5, 32.08], [-4.95, -1.38, 32.08], [-3.75, 1.08, 30.9], [-0.66, 4.63, 30.07], [-1.0, 0.84, 30.08], [-3.5, 2.93, 28.7], [-3.97, -0.84, 28.78], [-0.77, 2.72, 27.91], [-5.75, 1.69, 26.95], [-1.96, 0.52, 26.99]], "largest_force_eV_per_A": 0.02}, "notes_on_the_results": {"warnings": ["The slab of Sm₂O₂S carries a field, by which its levels are put 0.14 eV lower at the interface than in its middle. The values are less sure for that."]}, "run_times": ["structure search with the learned potential PET-MAD and D3 (65 atoms): 124 s on 16 vCPUs (AMD EPYC).", "r²SCAN+rVV10 potentials and edges of a bulk crystal in our DFT code (5 atoms): 7 s on 16 vCPUs (AMD EPYC).", "HSE06 band edges of a bulk crystal in our DFT code (5 atoms): 22 s on 16 vCPUs (AMD EPYC).", "r²SCAN+rVV10 relaxation of a slab in our DFT code, 3 runs (20 to 65 atoms): 51 to 418 s each on 16 vCPUs (AMD EPYC).", "r²SCAN+rVV10 single point of a slab in our DFT code, 3 runs (20 to 65 atoms): 33 to 160 s each on 16 vCPUs (AMD EPYC)."]}